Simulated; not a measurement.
{"formula": "RhPt3Si4", "space_group": "Pm", "property": "electric field gradients and quadrupole couplings", "method": {"name": "r²SCAN", "program": "dft", "known_error": "These runs use's own PAW data, which differ from the ground state's."}, "notes": ["The gradients are for atoms at rest. Vzz is the tensor's principal value of largest size. A site's number counts its element's sites in the structure's order.", "Spin–orbit coupling is left out, which can move the gradients at and beside Pt. In our tests it moved some heavy elements' by next to nothing, and Bi's in Bi₂Se₃ by over half."], "caution": "Some of these results are doubtful; see the notes after them.", "values": {"sites": {"Rh": {"Vzz_1e21_V_per_m2": -2.2, "asymmetry": 0.75}, "Pt1": {"Vzz_1e21_V_per_m2": 11.8, "asymmetry": 0.64, "Vzz_axis": "along b"}, "Pt2": {"Vzz_1e21_V_per_m2": 7.9, "asymmetry": 0.47, "Vzz_axis": "along b"}, "Pt3": {"Vzz_1e21_V_per_m2": -8.42, "asymmetry": 0.64, "Vzz_axis": "along c"}, "Si1": {"Vzz_1e21_V_per_m2": -3.43, "asymmetry": 0.47}, "Si2": {"Vzz_1e21_V_per_m2": -3.04, "asymmetry": 0.22}, "Si3": {"Vzz_1e21_V_per_m2": 3.57, "asymmetry": 0.62}, "Si4": {"Vzz_1e21_V_per_m2": 2.96, "asymmetry": 0.94}}}, "structure": {"cell": {"a": 5.514, "b": 3.553, "c": 6, "beta": 90.31}, "sites": [["Rh", "1a", 0, 0, 0], ["Pt", "1a", 0.4992, 0, 0.1079], ["Pt", "1b", 0.493, 0.5, 0.499], ["Pt", "1b", 0.9945, 0.5, 0.6117], ["Si", "1a", 0.3144, 0, 0.7271], ["Si", "1a", 0.826, 0, 0.3779], ["Si", "1b", 0.1707, 0.5, 0.219], ["Si", "1b", 0.6844, 0.5, 0.8892]], "relaxed_in": "r²SCAN", "starting_structure": "a guess, made by putting other elements into another crystal's structure, and relaxing or resizing it with learned potentials"}, "ground_state": {"method": "r²SCAN", "program": "dft", "energy_above_hull_meV_per_atom": 0, "magnetic_order": "none"}, "notes_on_the_results": {"notes": ["By Löwdin's projections in the DFT code, Pt1's d orbitals hold 8.92 electrons, and dxy + dx²−y² − (dxz + dyz)/2 − dz² is −0.05, with z along the axis of Vzz; Pt2's d orbitals hold 8.94 electrons, and dxy + dx²−y² − (dxz + dyz)/2 − dz² is −0.05, with z along the axis of Vzz; Pt3's d orbitals hold 8.92 electrons, and dxy + dx²−y² − (dxz + dyz)/2 − dz² is +0.04, with z along the axis of Vzz. These counts move charge from anions to cations, so they compare only between sites with like neighbours, and to about 0.03 electron. A positive imbalance makes Vzz more positive, but uneven p orbitals, which aren't counted, often outweigh it.", "The gradient at Pt1, Pt2 and Pt3 is what is left of large parts that cancel.", "At Rh, Si1, Si2, Si3 and Si4, a coarser mesh of k-points may change the gradient by up to a quarter, or by 0.04 × 10²¹ V/m² where it is small.", "We haven't compared a gradient at Pt1, Pt2 and Pt3 with measurement, so the known error doesn't cover it.", "Where the asymmetry is near 1, Vzz's sign and axis say little."]}, "run_times": {"this_property": ["r²SCAN single point with electric field gradients (8 atoms, 3,300 k-points): 92 s on 16 vCPUs (Intel Xeon).", "r²SCAN single point with electric field gradients on a coarser k-mesh as a check (8 atoms, 1,512 k-points): 2.2 min on 4 vCPUs (Intel Xeon).", "r²SCAN single point (8 atoms, 720 k-points): 19 s on 16 vCPUs (AMD EPYC).", "Together these used 38 vCPU-minutes."]}}